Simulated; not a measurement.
{"material": "a (110) superlattice of perovskite SrTiO₃ and SrHfO₃, with 1 and 3 planes of cations in turn, stress-free", "wanted": "its energy against competing phases", "series": ["a (110) superlattice of perovskite SrTiO₃ and another oxide, with 1 and 3 planes of cations in turn, stress-free: that oxide changes", "a (110) superlattice of perovskite SrTiO₃ and SrHfO₃, stress-free: the number of planes of each changes", "a (hkl) superlattice of perovskite SrTiO₃ and SrHfO₃, with 1 and 3 planes of cations in turn, stress-free: the layers' plane changes"], "method": "Plane-wave PAW DFT in VASP 6.6.1 (a patched build, r10), at 0 K and without spin, in a neutral periodic cell, Sr₁₆Ti₄Hf₁₂O₄₈. It has a cutoff of 600 eV, mostly the GW potentials, a correction for Pulay stress, and 4 k-points, moved a quarter of a step off Γ. The learned potential PET-MAD searched for distortions from 34 shaken starts, and PBEsol relaxed its lowest 3 minima and went on from the lowest. Each functional relaxed the atoms and the lattice itself, and went on downhill wherever a vibration at Γ was unstable, alone or with a strain, whose stiffness was taken from the learned potential. So only distortions with this cell's period were tried. Each other phase has its own search and relaxations, in a cell and on a k-mesh of its own. HSE06's energies are for the r²SCAN+rVV10 structures, as PBEsol's on a fine k-mesh plus the hybrid's change from it on a coarse one.", "definitions": "A formula unit is that of the undoped host, SrTiO₃, with its share of any added or missing atoms. Energies have no zero-point or thermal part, and no surfaces. A cell's framework is the bonds of the cations on Ti's sites, up to 1.3 times each one's mean length. The cell counts as its phase while it keeps most of the ideal framework's bonds, gains few others, and keeps roughly its shape, so it may be tilted, distorted, or rebuilt around a dopant. Coordinations are Hoppe's effective ones. Other compounds of these elements, which weren't tried, may lie lower.", "known_errors": ["These energies have no check against measurements for such oxides.", "No superlattice has a check against measurements.", "In four cases, finer k-meshes moved these energies by up to 1.5 meV per formula unit (6% of that difference), and HSE06's by up to 4 meV (1% of that one).", "The learned potential slightly favours polar forms. Of the first 135 cells that were searched again from another seed, two ended lower, by 1 and 4 meV per formula unit. "], "a_formula_unit_could_split_into": {"perovskite SrTiO₃": 0.25, "perovskite SrHfO₃": 0.75}, "its energy over the compounds into which it could split, in meV per formula unit": {"r²SCAN+rVV10": 50.8, "PBEsol": 48.0, "LDA": 56.6, "HSE06": 44.7, "methods_agree_on_the_sign": "yes"}, "each_phase_in_r²SCAN+rVV10": {"perovskite": {"space_group": "P2_1", "a_b_c_A": [4.029, 4.028, 4.059], "volume_per_formula_unit_A3": 65.88, "mean_bond_A_and_coordination": {"Sr": [2.703, 8.9], "Ti": [1.943, 5.3], "Hf": [2.071, 6.0]}, "framework's_bonds": {"ideal": 96, "lost": 0, "new": 0}, "largest_shift_from_an_ideal_site_A": 0.43, "HSE06_gap_eV": 4.89}, "perovskite SrTiO₃": {"space_group": "Cc", "a_b_c_A": [3.899, 3.899, 3.894], "volume_per_formula_unit_A3": 59.2, "mean_bond_A_and_coordination": {"Sr": [2.743, 11.7], "Ti": [1.949, 5.9]}, "framework's_bonds": {"ideal": 24, "lost": 0, "new": 0}, "largest_shift_from_an_ideal_site_A": 0.13, "HSE06_gap_eV": 3.49}, "perovskite SrHfO₃": {"space_group": "Pnma", "a_b_c_A": [4.078, 4.078, 4.071], "volume_per_formula_unit_A3": 67.69, "mean_bond_A_and_coordination": {"Sr": [2.687, 8.2], "Hf": [2.078, 6.0]}, "framework's_bonds": {"ideal": 24, "lost": 0, "new": 0}, "largest_shift_from_an_ideal_site_A": 0.41, "HSE06_gap_eV": 5.86}}, "run_times": ["a search with the learned potential PET-MAD, 3 runs (20 to 80 atoms): 61 to 641 s each on 16 vCPUs (AMD EPYC).", "PBEsol relaxation in VASP, 6 runs (80 atoms): 976 to 2,347 s each on 32 vCPUs (AMD EPYC).", "PBEsol forces on displaced atoms in VASP, 16 runs (80 atoms): 2,244 to 4,661 s each on 32 vCPUs (AMD EPYC, Intel Xeon).", "r²SCAN+rVV10 relaxation in VASP, 2 runs (80 atoms): 1,781 to 2,458 s each on 32 vCPUs (AMD EPYC, Intel Xeon).", "PBEsol permittivity and Born charges by perturbation theory in VASP, 2 runs (80 atoms): 12,061 to 23,225 s each on 32 vCPUs (AMD EPYC, Intel Xeon).", "r²SCAN+rVV10 forces on displaced atoms in VASP, 14 runs (80 atoms): 1,276 to 3,655 s each on 32 vCPUs (AMD EPYC, Intel Xeon).", "perturbation theory in VASP, with no result as it ran out of memory: 3,615 s on 32 vCPUs (Intel Xeon).", "r²SCAN+rVV10 relaxation under constant forces in VASP (80 atoms): 4,135 s on 32 vCPUs (AMD EPYC).", "r²SCAN+rVV10 levels on a fine mesh in VASP (80 atoms): 1,638 s on 32 vCPUs (AMD EPYC).", "PBEsol relaxation under constant forces in VASP (80 atoms): 1,390 s on 32 vCPUs (AMD EPYC).", "PBEsol levels on a fine mesh in VASP, 2 runs (80 atoms): 1,324 to 1,589 s each on 32 vCPUs (AMD EPYC).", "LDA relaxation in VASP (80 atoms): 1,615 s on 32 vCPUs (AMD EPYC).", "LDA forces on displaced atoms in VASP, 5 runs (80 atoms): 717 to 3,244 s each on 32 vCPUs (AMD EPYC, Intel Xeon).", "LDA permittivity and Born charges by perturbation theory in VASP (80 atoms): 6,340 s on 32 vCPUs (AMD EPYC).", "LDA relaxation under constant forces in VASP (80 atoms): 901 s on 32 vCPUs (AMD EPYC).", "LDA levels on a fine mesh in VASP (80 atoms): 1,578 s on 32 vCPUs (AMD EPYC).", "HSE06 single point in VASP, 3 runs (20 to 80 atoms): 371 to 1,829 s each on 32 vCPUs (AMD EPYC).", "dielectric-dependent hybrid single point in VASP (80 atoms): 2,912 s on 32 vCPUs (Intel Xeon).", "PBEsol relaxation in VASP, 4 runs (20 atoms): 121 to 316 s each on 16 vCPUs (AMD EPYC, Intel Xeon).", "PBEsol forces on displaced atoms in VASP, 4 runs (20 atoms): 451 to 1,289 s each on 16 vCPUs (AMD EPYC, Intel Xeon).", "r²SCAN+rVV10 relaxation in VASP, 3 runs (20 atoms): 293 to 1,237 s each on 16 vCPUs (AMD EPYC).", "PBEsol permittivity and Born charges by perturbation theory in VASP, 2 runs (20 atoms): 544 to 1,308 s each on 16 vCPUs (AMD EPYC).", "r²SCAN+rVV10 forces on displaced atoms in VASP, 5 runs (20 atoms): 593 to 840 s each on 16 vCPUs (AMD EPYC).", "LDA relaxation in VASP, 2 runs (20 atoms): 301 to 856 s each on 16 vCPUs (AMD EPYC).", "LDA forces on displaced atoms in VASP, 5 runs (20 atoms): 120 to 584 s each on 16 vCPUs (AMD EPYC).", "PBEsol levels on a fine mesh in VASP, 2 runs (20 atoms): 176 to 229 s each on 16 vCPUs (AMD EPYC)."]}